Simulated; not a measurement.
{"formula": "YNiIO6", "space_group": "P312", "property": "refractive index and optical absorption", "method": {"name": "r²SCAN by independent particles, moved to HSE06's gap, without excitons, local fields, phonons or spin–orbit coupling", "program": "dft", "known_error": "We have no test on magnets, and in our tests on 54 other crystals with direct gaps over 1.2 eV, it missed the refractive index measured below the gap by 3% on average."}, "notes": ["In a magnet one shift for all transitions is crude, and those within an ion's own shell, which colour many such crystals, are missing. If p, d or f levels of I form a band edge, spin–orbit coupling mixes them, which can brighten a weak or forbidden transition, though not one that parity forbids.", "The onsets share the error of HSE06's gap. In our tests on 44 magnetic insulators of 3d metals, HSE06 missed the measured gap, mostly an edge of absorption, by 0.7 eV on average, and was usually too wide.", "The remaining notes are on the crystal's structure and ground state.", "r²SCAN can choose the wrong magnetic order, or give one to a crystal that really has none."], "caution": "Some of these results are doubtful; see the notes after them.", "values": {"refractive_index_at_long_wavelengths": 1.91, "electronic_permittivity": 3.66, "refractive_index_at_589_nm": 1.95, "refractive_index_at_589_nm_by_polarisation": {"across c": 1.97, "along c": 1.9}, "birefringence_at_long_wavelengths": 0.066, "birefringence_at_589_nm": 0.074, "abbe_number": 38, "onset_of_direct_absorption_at_1_per_μm_eV": 4.35, "onset_above_band_gap_eV": 0.45, "onset_of_direct_absorption_at_10_per_μm_eV": 4.53, "direct_absorption_at_589_nm_per_μm": 0, "efficiency_of_an_ideal_solar_cell_0.5_μm_thick_by_direct_absorption_percent": 0.0}, "structure": {"cell": {"a": 5.129, "c": 4.847}, "sites": [["Y", "1a", 0, 0, 0], ["Ni", "1d", "1/3", "2/3", 0.5], ["I", "1f", "2/3", "1/3", 0.5], ["O", "6l", 0.3708, 0.0234, 0.7194]], "relaxed_in": "r²SCAN", "starting_structure": "a guess, made by putting other elements into another crystal's structure, and relaxing or resizing it with learned potentials"}, "ground_state": {"method": "r²SCAN", "program": "dft", "energy_above_hull_meV_per_atom": 0, "magnetic_order": "antiferromagnetic"}, "notes_on_the_results": {"notes": ["Every transition is moved up by 1.59 eV, which makes the least direct gap 3.95 eV, as in HSE06. The band gap in HSE06 is 3.90 eV, and without phonons nothing is absorbed between the two.", "The transition across r²SCAN's least direct gap is forbidden or nearly so: its Kane energy 2|p|²/m is under 0.01 eV. The first transition at that point whose mean Kane energy is 1 eV or more lies 1.69 eV higher.", "Direct absorption that is under 1 per μm, but can still matter in a thick piece, begins at the least direct gap of 3.95 eV.", "The polarisations' onsets lie close together: their spread, from where one reaches 1 per μm to where all do, is 0.03 eV.", "Up to 11 eV, the mean ε₂, smoothed by 0.1 eV, has peaks of 1.4 at 4.7 eV, 0.78 at 5.4 eV and 3.6 at 7.3 eV.", "The order of its spins splits polarisations that the given structure makes alike, so the spread of the onsets is unsure, and the birefringence may owe something to that order.", "The remaining notes are on the crystal's structure and ground state.", "Without a U, the gap in r²SCAN of a compound with moments on an open d shell can be several times too narrow."]}, "run_times": {"this_property": ["HSE06 single point with band energies (18 atoms, 45 k-points, bands at 9 k-points, spin-polarised): 2.1 min on 16 vCPUs (Intel Xeon).", "r²SCAN single point with independent-particle optics (18 atoms, 256 k-points, 152 bands, k·p interpolation between the k-points, spin-polarised): 3.3 min on 16 vCPUs (Intel Xeon).", "r²SCAN single point with independent-particle optics (18 atoms, 256 k-points, 1 k-point for the optics, 46 empty bands, spin-polarised): 2.6 min on 16 vCPUs (Intel Xeon).", "Together these used 2.1 vCPU-hours."]}}